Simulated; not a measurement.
{"title": "Ordered monolayers of R–NH₂ (R = octadecyl) on bare rutile SnO₂(110)", "method": "Plane-wave PAW DFT in VASP 6.6.1, at 0 K with no vibrations. rev-vdW-DF2 relaxed the structures, and r²SCAN+rVV10, optB88-vdW and BEEF-vdW are single points on those. The three vdW-DFs use VASP's recommended PAW datasets at 500 eV, and r²SCAN+rVV10 harder ones at 600 eV. The single points have real-space projectors, a dipole correction and on a metal a finer mesh of k-points than the relaxations. Smearing is Gaussian, of 0.15 eV on a metal and otherwise 0.03, and energies are extrapolated to none. At each density, rigid molecules with extended chains were packed from random starts, the learned potential PET-MAD-S with D3 relaxed and varied the best of those, and DFT relaxed the lowest few. The free molecule is the lowest of up to four conformers, with its chain extended. A second search on the potential began from the lowest arrangements of the heads and their protons that it had found with ethyl tails. Where a layer seemed to lie too high it had a further start, which was built from a like layer with another tail or on a like face, or came from a longer search on the potential.", "known_errors": "This kind of calculation missed our marks against measured monolayers, each of which was compared at its measured density, or else at the one with the lowest energy per molecule. For 33 layers the change of work function was off by 0.5 to 0.6 eV (69 to 87%, by the functional), mostly too negative, which is about as poor as guessing one value. Only 8 of those were measured from a clean face, and there rev-vdW-DF2 was off by 0.4 eV (56%). The tilts of 22 were off by 23° (109%), mostly too large. The thicknesses of 13 were off by 18%, and the densities of 18 by 19%, both mostly too small. The energies are unchecked. A second, harder search of 55 random layers found a packing over 0.1 eV lower for 3 of them, by up to 0.3 eV (16%). It moved their changes of work function, which depend strongly on the packing, by about 0.14 eV (12%) on average, and by up to 1.6 eV. Finer k-points moved 16 layers' energies by at most 0.02 eV (0.3% on average). The layer is a perfect crystal with at most three molecules in its cell, on a flat face. So small a cell can space the heads unevenly, which overstates a layer's crowding. A real layer has disordered chains, domains and pinholes, and may rebuild the face, as thiolates do on Cu, Ag and Au by binding adatoms. The search started from the stated form of the head, with acidic protons free to move, so another form may be lower. No barrier to forming the layer, or to its falling apart, was calculated. The energies leave out the entropy that a gas loses on binding, and any solvent, so they don't by themselves say which density forms. ", "face": {"name": "bare rutile SnO₂(110)", "made": "The slab was cut from the bulk crystal, with 4 trilayers, of which the lowest 2 are held. Its back is bare and relaxed. It keeps the lattice constants of r²SCAN+rVV10, and was relaxed again in each layer's own cell.", "caveat": "Binding on this face changes with the number of layers. On the bare slab, split water is bound about 0.1 eV (6%) more weakly than with five or six."}, "molecule": {"formula": "C₁₈H₃₉N", "smiles": "NCCCCCCCCCCCCCCCCCC", "R": "octadecyl"}, "equation": "R–NH₂ → RNH₂*", "notation": "* marks what is on the face, and a negative energy is downhill from the clean face and the gas. A tilt is from the face's normal, and the thickness runs from the clean face's highest atom to each molecule's highest, both other than H, and is averaged over the cell's molecules. The change of work function is that of the vacuum level over the face, against that under the slab. It leaves out band bending.", "layers": [{"molecules_per_nm²": 4.66, "area_per_molecule_Å²": 21.5, "molecules_in_the_cell": 2, "k_points": "3×3", "energy_of_the_equation_per_molecule_eV": {"rev-vdW-DF2": -2.74, "r²SCAN+rVV10": -2.89, "optB88-vdW": -3.44, "BEEF-vdW": -2.08}, "energy_per_area_in_rev-vdW-DF2_eV_per_nm²": -12.7, "change_of_work_function_eV": {"rev-vdW-DF2": -2.32, "r²SCAN+rVV10": -2.37, "optB88-vdW": -2.32, "BEEF-vdW": -2.3}, "tilt_of_each_tail_degrees": [38, 38], "thickness_Å": 19.5, "gauche_bonds_within_the_cell's_tails": 0, "each_molecule's_bonds_to_the_face_Å": ["none", "N–Sn 2.26"], "packings_relaxed_with_the_potential": 239, "DFT's_other_packings_above_it_eV_per_molecule": [0.05, 0.06, 0.2], "notes_on_the_results": {"doubts": ["Not every molecule has a bond to the face, going by distances."]}}, {"molecules_per_nm²": 3.11, "area_per_molecule_Å²": 32.2, "molecules_in_the_cell": 2, "k_points": "2×3", "energy_of_the_equation_per_molecule_eV": {"rev-vdW-DF2": -3.19, "r²SCAN+rVV10": -3.43, "optB88-vdW": -3.89, "BEEF-vdW": -2.39}, "energy_per_area_in_rev-vdW-DF2_eV_per_nm²": -9.9, "change_of_work_function_eV": {"rev-vdW-DF2": -2.42, "r²SCAN+rVV10": -2.48, "optB88-vdW": -2.42, "BEEF-vdW": -2.41}, "tilt_of_each_tail_degrees": [59, 59], "thickness_Å": 12.8, "gauche_bonds_within_the_cell's_tails": 0, "each_molecule's_bonds_to_the_face_Å": ["N–Sn 2.32", "N–Sn 2.29"], "packings_relaxed_with_the_potential": 240, "DFT's_other_packings_above_it_eV_per_molecule": [0.01, 0.04]}, {"molecules_per_nm²": 2.33, "area_per_molecule_Å²": 42.9, "molecules_in_the_cell": 1, "k_points": "3×3", "energy_of_the_equation_per_molecule_eV": {"rev-vdW-DF2": -3.41, "r²SCAN+rVV10": -3.66, "optB88-vdW": -4.09, "BEEF-vdW": -2.72}, "energy_per_area_in_rev-vdW-DF2_eV_per_nm²": -8.0, "change_of_work_function_eV": {"rev-vdW-DF2": -2.18, "r²SCAN+rVV10": -2.24, "optB88-vdW": -2.19, "BEEF-vdW": -2.16}, "tilt_of_each_tail_degrees": [66], "thickness_Å": 10.0, "gauche_bonds_within_the_cell's_tails": 0, "each_molecule's_bonds_to_the_face_Å": ["N–Sn 2.26"], "packings_relaxed_with_the_potential": 239, "DFT's_other_packings_above_it_eV_per_molecule": [0.11, 0.13]}], "between_the_densities": {"molecules_per_nm²_with_the_lowest_energy_per_molecule": {"rev-vdW-DF2": 2.33, "r²SCAN+rVV10": 2.33, "optB88-vdW": 2.33, "BEEF-vdW": 2.33}, "one_density_is_within_0.05_eV_of_the_lowest_in_every_method": true, "energy_of_each_added_molecule_eV": {"from 2.33 to 3.11 per nm²": {"rev-vdW-DF2": -2.5, "r²SCAN+rVV10": -2.8, "optB88-vdW": -3.3, "BEEF-vdW": -1.4}, "from 3.11 to 4.66 per nm²": {"rev-vdW-DF2": -1.8, "r²SCAN+rVV10": -1.8, "optB88-vdW": -2.5, "BEEF-vdW": -1.4}}, "note": "An added molecule's energy is a small difference between two layers, which magnifies their errors several times."}, "structure_of_one_layer": {"molecules_per_nm²": 3.11, "cell_Å": [[-9.087, 1.833, 0.0], [1.224, -7.332, 0.0], [0.0, 0.0, 60.0]], "atoms_Å": ["O -4.55 0.92 1.00 held", "Sn -2.62 -1.83 2.57 held", "Sn -2.01 -5.50 2.16 held", "O -2.03 0.10 2.29 held", "O -3.22 -3.77 2.29 held", "O -4.55 0.92 3.62 held", "O -2.62 -1.83 4.56 held", "Sn -4.55 0.92 5.63 held", "Sn -3.93 -2.75 5.90 held", "O -2.76 -4.42 5.74 held", "O -1.26 -6.58 5.75 held", "O -2.62 -1.83 7.17 held", "O -4.55 0.87 7.77", "Sn -2.60 -1.86 9.28", "Sn -2.02 -5.52 9.02", "O -2.05 0.14 9.23", "O -3.18 -3.83 9.13", "O -4.55 0.97 10.46", "O 0.09 -0.14 11.31", "Sn -4.50 0.89 12.54", "Sn -3.91 -2.78 12.74", "O -2.67 -4.46 12.78", "O -1.21 -6.55 12.47", "O -2.68 -1.73 14.00", "O -0.70 -4.58 1.00 held", "Sn -0.00 -0.00 2.57 held", "Sn 0.61 -3.67 2.16 held", "O -7.27 -3.56 2.29 held", "O -0.60 -1.94 2.29 held", "O -0.70 -4.58 3.62 held", "O -0.00 0.00 4.56 held", "Sn -0.70 -4.58 5.63 held", "Sn -1.31 -0.92 5.90 held", "O -0.14 -2.59 5.74 held", "O -7.72 -2.91 5.75 held", "O -0.00 -0.00 7.17 held", "O -0.68 -4.62 7.74", "Sn 0.01 -0.02 9.27", "Sn 0.64 -3.67 9.02", "O -7.30 -3.52 9.22", "O -0.55 -2.00 9.11", "O -0.74 -4.53 10.32", "O -5.17 -3.78 11.33", "Sn -0.69 -4.60 12.29", "Sn -1.28 -0.94 12.74", "O -0.12 -2.70 12.80", "O -7.76 -2.96 12.48", "O -0.02 0.04 13.99", "O -7.17 -0.92 1.00 held", "Sn -5.24 -3.67 2.57 held", "Sn -5.86 -0.00 2.16 held", "O -4.65 -1.73 2.29 held", "O -5.84 -5.60 2.29 held", "O -7.17 -0.92 3.62 held", "O -5.24 -3.67 4.56 held", "Sn -7.17 -0.92 5.63 held", "Sn -6.56 -4.58 5.90 held", "O -6.61 1.08 5.74 held", "O -5.10 -1.08 5.75 held", "O -5.24 -3.67 7.17 held", "O -7.12 -0.93 7.77", "Sn -5.23 -3.69 9.28", "Sn -5.85 -0.01 9.13", "O -4.67 -1.69 9.25", "O -5.80 -5.67 9.14", "O -7.21 -0.90 10.46", "O -2.53 -1.95 11.33", "Sn -7.14 -0.98 12.53", "Sn -6.53 -4.64 12.73", "O -6.55 0.98 12.82", "O -5.09 -1.09 12.50", "O -5.29 -3.61 13.98", "N -7.10 -1.51 14.79", "C -8.02 -0.82 15.74", "C -7.41 0.47 16.27", "C -8.44 1.29 17.05", "C -7.87 2.61 17.56", "C -8.90 3.46 18.29", "C -8.32 4.73 18.90", "C -9.35 5.59 19.62", "C -8.77 6.86 20.23", "C -9.80 7.72 20.95", "C -9.22 9.00 21.55", "C -10.25 9.86 22.26", "C -9.67 11.14 22.87", "C -10.71 12.00 23.58", "C -10.14 13.27 24.21", "C -11.19 14.10 24.94", "C -10.66 15.38 25.58", "C -11.74 16.20 26.26", "C -11.22 17.48 26.91", "H -7.35 -2.50 14.70", "H -6.13 -1.55 15.14", "H -8.26 -1.50 16.58", "H -8.95 -0.60 15.20", "H -6.54 0.24 16.91", "H -7.06 1.08 15.41", "H -8.83 0.70 17.89", "H -9.28 1.51 16.36", "H -7.44 3.18 16.71", "H -7.02 2.41 18.25", "H -9.38 2.86 19.09", "H -9.72 3.72 17.59", "H -7.82 5.33 18.11", "H -7.51 4.46 19.61", "H -9.83 4.99 20.42", "H -10.16 5.86 18.92", "H -7.96 6.59 20.94", "H -8.28 7.46 19.44", "H -10.61 7.99 20.24", "H -10.28 7.13 21.75", "H -8.41 8.74 22.26", "H -8.73 9.59 20.75", "H -11.06 10.13 21.55", "H -10.74 9.27 23.06", "H -9.18 11.73 22.08", "H -8.87 10.87 23.58", "H -11.20 11.40 24.37", "H -11.51 12.27 22.87", "H -9.66 13.89 23.42", "H -9.33 13.00 24.91", "H -12.00 14.36 24.23", "H -11.67 13.47 25.72", "H -10.16 15.99 24.81", "H -9.87 15.12 26.32", "H -12.52 16.46 25.52", "H -12.25 15.58 27.03", "H -10.71 18.12 26.16", "H -10.48 17.26 27.70", "H -12.03 18.08 27.36", "N -2.90 -6.78 14.77", "C -2.17 -5.77 15.59", "C -3.13 -4.79 16.24", "C -2.46 -3.56 16.84", "C -3.47 -2.64 17.52", "C -2.86 -1.39 18.16", "C -3.90 -0.50 18.84", "C -3.32 0.76 19.49", "C -4.37 1.63 20.19", "C -3.79 2.90 20.81", "C -4.84 3.77 21.52", "C -4.26 5.04 22.13", "C -5.31 5.91 22.84", "C -4.72 7.18 23.47", "C -5.75 8.05 24.18", "C -5.16 9.31 24.80", "C -6.18 10.19 25.52", "C -5.58 11.47 26.11", "C -6.60 12.36 26.82", "H -2.35 -7.69 14.67", "H -3.79 -6.98 15.22", "H -1.45 -5.24 14.93", "H -1.56 -6.30 16.35", "H -3.87 -4.46 15.48", "H -3.70 -5.32 17.02", "H -1.95 -3.00 16.04", "H -1.69 -3.87 17.58", "H -4.03 -3.21 18.29", "H -4.22 -2.34 16.76", "H -2.32 -0.82 17.39", "H -2.10 -1.70 18.90", "H -4.45 -1.08 19.60", "H -4.67 -0.20 18.09", "H -2.80 1.37 18.72", "H -2.54 0.46 20.22", "H -5.16 1.90 19.47", "H -4.87 1.03 20.97", "H -3.00 2.63 21.54", "H -3.29 3.50 20.03", "H -5.64 4.03 20.80", "H -5.33 3.17 22.31", "H -3.46 4.78 22.85", "H -3.77 5.64 21.34", "H -5.81 5.31 23.62", "H -6.10 6.19 22.12", "H -4.21 7.77 22.68", "H -3.93 6.89 24.19", "H -6.26 7.46 24.96", "H -6.54 8.34 23.46", "H -4.36 9.03 25.52", "H -4.66 9.91 24.01", "H -6.67 9.61 26.33", "H -6.99 10.46 24.82", "H -4.77 11.20 26.82", "H -5.09 12.04 25.30", "H -7.07 11.83 27.66", "H -7.41 12.66 26.13", "H -6.14 13.28 27.21"]}, "run_times": ["rev-vdW-DF2 relaxation of a molecule in VASP, with the learned potential PET-MAD-S choosing the steps, 2 runs (58 atoms): 467 to 495 s each on 32 vCPUs (AMD EPYC).", "single points of a molecule in VASP, in rev-vdW-DF2, optB88-vdW, BEEF-vdW (58 atoms): 461 s on 32 vCPUs (AMD EPYC).", "single points of a molecule in VASP, in r²SCAN+rVV10 (58 atoms): 605 s on 32 vCPUs (AMD EPYC).", "search over packings with the learned potential PET-MAD-S and D3, 12 runs (68 to 188 atoms): 251 to 2,066 s each on 32 vCPUs (AMD EPYC, Intel Xeon).", "rev-vdW-DF2 relaxation in VASP, with the learned potential PET-MAD-S choosing the steps, 13 runs (72 to 188 atoms): 626 to 2,364 s each on 32 vCPUs (AMD EPYC, Intel Xeon).", "rev-vdW-DF2 relaxation in VASP, with the learned potential PET-MAD-S choosing the steps, 4 runs (48 atoms): 463 to 1,185 s each on 16 vCPUs (AMD EPYC).", "single points in VASP, in rev-vdW-DF2, optB88-vdW, BEEF-vdW, 4 runs (72 to 188 atoms): 787 to 3,259 s each on 32 vCPUs (AMD EPYC, Intel Xeon).", "single points in VASP, in r²SCAN+rVV10, 6 runs (48 to 188 atoms): 1,484 to 6,520 s each on 32 vCPUs (AMD EPYC, Intel Xeon).", "single points in VASP, in rev-vdW-DF2, with spin, 3 runs (106 to 188 atoms): 896 to 3,757 s each on 32 vCPUs (AMD EPYC).", "single points in VASP, in rev-vdW-DF2, optB88-vdW, BEEF-vdW, 2 runs (48 atoms): 1,592 to 1,646 s each on 16 vCPUs (AMD EPYC).", "search over packings with the learned potential PET-MAD-S and D3, 6 runs (58 to 106 atoms): 226 to 691 s each on 16 vCPUs (AMD EPYC, Intel Xeon)."]}